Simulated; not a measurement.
{"material": "amorphous Si₂₀Ge₁₈Sb₆S₅₆", "family": "chalcogenide glasses", "design": {"Ge": 18, "As": 0, "Sb": 6, "Si": 20, "Ga": 0, "chalcogens": {"S": 100}}, "nominal_atomic_percent": {"Si": 20, "Ge": 18, "Sb": 6, "S": 56.0}, "method": "One small cell of this glass, which a learned potential quenched from the melt. r²SCAN-D3 in the DFT code relaxed the atoms without spin, in a cell whose volume the potential had set, and HSE06 was run on the result. A gap lies between a cell's highest filled and lowest empty levels at Γ. The gap without tail states leaves about four orbitals per hundred atoms out of each band. The formation energy is from the elements' crystals, with no correction. The quench is many orders of magnitude faster than any real melt's, and the glass has no hydrogen or pores, so a deposited film may be denser or lighter. This composition may crystallise or unmix when it is really melted. In tests r²SCAN-D3 lowered the potential's resting cells by 20 to 75 meV/atom, so the potential's structures are approximate.", "check_against_measurements": "None of these values has been checked against measurements.", "atoms_in_the_cell": {"Ge": 14, "S": 44, "Sb": 4, "Si": 16}, "shows_crystalline_order": false, "formation_energy_ev_per_atom": -0.436, "r2scan_gap_ev": 1.282, "r2scan_gap_without_tail_states_ev": 2.289, "hse06_gap_ev": 1.656, "hse06_gap_without_tail_states_ev": 2.759, "relaxation": {"converged": true, "steps": 19, "energy_change_ev": -2.169, "largest_force_left_ev_per_angstrom": 0.056}, "structure_from_the_learned_potential": {"cubic_cell_side_angstrom": 13.248, "positions_angstrom": {"Ge": [[7.523, 6.51, 13.052], [13.072, 10.904, 12.35], [6.628, 11.222, 11.232], [11.542, 7.2, 9.418], [10.175, 1.309, 7.511], [13.033, 7.053, 0.192], [2.3, 2.94, 5.003], [12.382, 7.154, 2.607], [3.562, 6.208, 3.496], [10.681, 3.775, 7.289], [3.506, 6.617, 6.068], [12.548, 4.912, 6.049], [7.828, 0.504, 7.963], [1.749, 7.914, 7.329]], "S": [[1.794, 4.589, 3.228], [1.236, 4.137, 6.783], [11.324, 12.914, 6.376], [5.458, 7.799, 6.301], [1.369, 10.146, 0.666], [2.047, 6.914, 13.048], [1.63, 4.717, 10.186], [12.799, 4.804, 12.99], [2.92, 3.468, 12.866], [6.446, 1.993, 6.849], [3.202, 1.079, 2.257], [2.112, 10.148, 6.849], [0.462, 1.542, 4.443], [6.743, 12.954, 13.154], [7.065, 7.338, 2.217], [5.758, 9.745, 12.838], [0.672, 8.476, 3.622], [7.95, 5.378, 7.195], [4.601, 11.185, 2.388], [8.943, 4.784, 10.549], [7.459, 12.14, 6.352], [1.522, 11.629, 3.803], [10.379, 7.962, 3.411], [9.789, 6.211, 0.494], [6.718, 4.426, 0.547], [1.19, 0.314, 7.666], [0.811, 1.332, 11.054], [10.227, 0.173, 0.386], [4.376, 4.851, 7.249], [6.219, 6.71, 9.591], [9.382, 7.965, 9.092], [8.212, 10.84, 1.879], [11.657, 10.969, 2.473], [4.114, 12.937, 5.408], [11.28, 0.724, 9.444], [8.634, 4.83, 3.517], [5.142, 4.505, 3.63], [6.489, 0.763, 3.479], [3.675, 1.788, 9.645], [2.72, 11.678, 10.117], [8.946, 10.902, 11.617], [1.813, 8.4, 9.592], [12.654, 10.851, 8.958], [0.124, 0.598, 1.183]], "Sb": [[11.656, 8.636, 11.884], [12.535, 4.58, 3.376], [12.391, 7.511, 6.798], [11.31, 4.52, 9.807]], "Si": [[1.528, 10.372, 8.872], [6.767, 5.183, 2.498], [1.547, 5.016, 12.311], [0.436, 10.29, 2.541], [6.151, 0.349, 5.565], [12.474, 12.828, 8.132], [8.237, 6.206, 9.153], [4.58, 13.115, 3.34], [2.047, 0.404, 9.608], [5.977, 6.169, 7.538], [1.294, 0.327, 2.95], [2.327, 2.831, 10.922], [8.708, 11.978, 0.14], [9.131, 6.6, 2.432], [11.98, 12.256, 0.823], [6.258, 11.151, 1.054]]}}, "structure_relaxed_by_dft": {"cubic_cell_side_angstrom": 13.248, "positions_angstrom": {"Ge": [[7.412, 6.173, 12.975], [12.651, 10.713, 12.289], [7.027, 11.158, 10.645], [11.192, 7.269, 9.411], [10.364, 1.157, 7.763], [12.931, 6.927, 0.048], [1.908, 2.804, 5.455], [12.423, 7.164, 2.471], [3.342, 6.337, 3.492], [11.278, 3.666, 7.409], [3.217, 6.867, 6.044], [12.056, 5.498, 5.971], [7.88, 0.085, 7.959], [1.462, 8.117, 7.366]], "S": [[1.763, 4.46, 3.611], [0.371, 4.079, 7.018], [11.646, 12.655, 6.921], [5.051, 8.08, 6.637], [1.265, 10.149, 0.3], [1.945, 6.851, 12.998], [1.583, 4.353, 10.399], [12.793, 4.641, 13.233], [2.945, 3.367, 13.15], [6.34, 1.465, 6.9], [3.252, 1.289, 2.814], [1.756, 10.374, 6.963], [0.216, 1.457, 4.484], [6.936, 13.037, 12.413], [7.095, 7.311, 2.048], [5.969, 9.796, 12.298], [0.525, 8.645, 3.496], [7.407, 5.455, 7.143], [4.583, 11.556, 1.578], [8.728, 4.536, 10.327], [8.065, 12.052, 6.027], [1.619, 11.605, 3.566], [10.399, 7.887, 3.225], [9.727, 5.854, 0.43], [6.359, 4.321, 0.754], [1.473, 0.455, 7.91], [1.385, 0.82, 11.367], [10.306, 0.462, 0.255], [3.784, 5.117, 7.403], [5.917, 6.597, 9.798], [9.011, 7.887, 9.201], [8.235, 11.1, 1.422], [11.67, 11.066, 2.147], [4.637, 12.125, 5.094], [11.597, 1.07, 9.757], [8.527, 4.836, 3.577], [5.119, 4.883, 4.068], [6.592, 0.806, 3.363], [4.063, 1.856, 9.904], [3.467, 11.603, 9.898], [9.407, 11.162, 11.213], [2.042, 8.375, 9.595], [13.185, 11.162, 9.811], [0.307, 0.692, 1.105]], "Sb": [[11.188, 8.42, 11.909], [12.563, 4.711, 3.438], [12.073, 7.996, 6.968], [11.179, 4.618, 9.969]], "Si": [[1.901, 10.404, 9.052], [6.605, 5.213, 2.631], [1.54, 4.836, 12.494], [0.457, 10.39, 2.261], [6.457, 0.003, 5.382], [12.801, 13.036, 8.622], [7.88, 6.083, 9.126], [4.752, 13.021, 3.176], [2.606, 0.305, 9.717], [5.511, 6.303, 7.703], [1.302, 0.4, 3.027], [2.531, 2.622, 11.203], [8.892, 12.201, 12.948], [9.103, 6.471, 2.33], [12.039, 12.529, 0.63], [6.344, 11.304, 0.44]]}}, "run_times": ["a learned potential's quench at 0.5 K/ps in LAMMPS, 4 melts to a run, 4 runs (400 atoms): 6,629 to 8,126 s each on 4 vCPUs (AMD EPYC).", "a learned potential's quench of 6 small cells in LAMMPS (78 atoms): 261 s on 4 vCPUs (AMD EPYC).", "r²SCAN-D3 relaxation, 6 runs (78 to 81 atoms): 116 to 232 s each on 16 vCPUs (Intel Xeon).", "r²SCAN-D3 single point, 6 runs (78 to 81 atoms): 8 to 15 s each on 16 vCPUs (Intel Xeon).", "HSE06 single point, 6 runs (78 to 81 atoms): 22 to 62 s each on 16 vCPUs (Intel Xeon)."]}